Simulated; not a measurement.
{"formula": "SnNbF7", "space_group": "P2_1/m", "property": "lattice thermal conductivity", "of": {"temperature_K": 300}, "method": {"name": "harmonic phonons by finite displacements in r²SCAN+rVV10", "program": "Our DFT code for the forces and phonopy 4.13 for the interpolation, with our own scripts for the force constants and sums", "known_error": "In our tests of r²SCAN, 11 of 136 crystals with a measured structure had an imaginary mode, and in 7 crystals whose lowest mode was at 20i to 73i cm⁻¹, VASP's lay within 9 cm⁻¹ of it."}, "notes": ["The values leave out spin–orbit coupling.", "The remaining notes are on the crystal's structure and ground state.", "The gap of a halide in r²SCAN+rVV10 is typically 25 to 35% too narrow, by our tests."], "caution": "Some of these results are doubtful; see the notes after them.", "values": {"conductivity_W_per_m_K": null}, "structure": {"cell": {"a": 4.877, "b": 7.264, "c": 6.731, "beta": 93.69}, "sites": [["Sn", "2e", 0.0503, 0.25, 0.1698], ["Nb", "2e", 0.5428, 0.25, 0.7015], ["F", "2e", 0.3773, 0.25, 0.4175], ["F", "2e", 0.404, 0.25, 0.9849], ["F", "2e", 0.8494, 0.25, 0.5447], ["F", "4f", 0.2014, 0.571, 0.1486], ["F", "4f", 0.3193, 0.0399, 0.6942]], "relaxed_in": "r²SCAN+rVV10", "starting_structure": "a guess, made by putting other elements into another crystal's structure, and relaxing or resizing it with learned potentials"}, "ground_state": {"method": "r²SCAN+rVV10", "program": "our DFT code", "energy_above_hull_meV_per_atom": 0, "magnetic_order": "none"}, "notes_on_the_results": {"notes": ["No conductivity was calculated, since the Boltzmann equation needs every phonon to be real.", "There are imaginary modes at 4 of the 8 wavevectors that were calculated. The lowest calculated mode is 44i cm⁻¹ at Γ. It has 48% of its kinetic energy on F and 47% on Sn, and moves the atoms mostly along b. F moves furthest. So the crystal would distort at 0 K, unless zero-point motion prevents it. Heat can make such a structure stable, which harmonic phonons can't show."]}, "run_times": {"this_property": ["Our DFT code, r²SCAN+rVV10 single point (18 atoms, 48 k-points): 14 s on 4 vCPUs (AMD EPYC).", "Our DFT code, r²SCAN+rVV10 single point, 136 runs: from 6 s (18 atoms, 48 k-points) to 21 s (36 atoms, 24 k-points) on 16 vCPUs, summing to 33 min.", "Our DFT code, r²SCAN DFPT permittivity and Born charges with their ground state (18 atoms, 40 k-points, further k-points of its own for the field's response): 17 s on 16 vCPUs (AMD EPYC).", "phonopy, phonon spectrum and thermal properties from given force constants (18 atoms): 7 s on 4 vCPUs (AMD EPYC).", "phonopy, phonon density of states from given force constants (18 atoms): 4 s on 4 vCPUs (AMD EPYC).", "Together these used 9.0 vCPU-hours."]}}